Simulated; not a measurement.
{"reaction": "Ru(CO)3 + CH4 → RuH(CH3)(CO)3", "what": "Oxidative addition in the gas: the metal inserts into the C–H bond of CH4.", "about": "One reaction of two uncharged molecules in the gas. The first is a precursor for atomic layer or chemical vapour deposition, a fragment of one or the product of its earlier exchanges, and the other a co-reactant, etchant, by-product or radical that it may meet. Such reactions run where doses overlap, and are only analogues of those on a surface. The reaction was listed by rule, so the same pair may react faster in another way, and its molecules may never have been made. Each is taken as a monomer, though some, such as BH3 and many of Al's, dimerise. Formulas show which atoms are joined, and no multiple bonds.", "method": {"program": "PySCF 2.15.1, in Gaussian basis sets with density fitting. Elements beyond Kr have scalar-relativistic core potentials, and lighter ones no relativity.", "search": "The learned potential OrbMol-v2 searched each molecule's shapes, conformers and spins. It sought the path from random guesses with the bonds half made, and by drawing the free molecules together, and followed each saddle down on both sides. Isomers of one complex are taken to interconvert freely.", "structures": "The lowest few forms of each molecule and the lowest path's saddles were relaxed in ωB97X-D3(BJ), in def2-TZVP with def2-SVP on C and H. So were that path's intermediates, and the reactants' complex and the deepest one where the potential binds them by over 34 kJ/mol, in one whole spin. That functional also gave the harmonic vibrations (by finite differences), the dipoles, the Mayer bond orders and the Hirshfeld charges, whose free atoms are spherical, spin-restricted Hartree–Fock ones.", "energies": "Single points on those structures in def2-TZVPD, with no counterpoise correction. ωB97M-V is the main method, and each molecule has the spin that is lowest in it. Open shells are unrestricted, and so is a singlet saddle, pair's complex or molecule with a partly filled d shell, where ωB97X-D3(BJ) finds that lower. Those states were tested for stability only in that functional, from which the others start. The d⁰ molecules of Cr, Ru and Os were tested too, unless a doubt says otherwise, but are taken as open shells only where all four functionals prefer that by 8 kJ/mol or more, since exact exchange favours it. Other singlet molecules are restricted and untested. r²SCAN has no exact exchange, and usually puts barriers too low. Spin–orbit coupling is left out, but for the levels of free O, OH and halogen atoms, which are from separate first-order PBE0 runs in our DFT code.", "CCSD(T)": "On restricted Hartree–Fock orbitals with a frozen core, in def2-TZVPP, plus MP2's change on going to def2-QZVPP. It isn't extrapolated to a complete basis. Transition metals' outer s and p shells, and the d shells of Ga to Br and In to I, are correlated in these valence bases with no counterpoise correction, which overbinds their saddles and complexes (by up to 26 kJ/mol, or 39%, in a few tests in MP2).", "thermal_terms": "Ideal gases at 1 bar, of rigid rotors with unscaled harmonic vibrations, each in one conformer. The entropy of modes under about 100 cm⁻¹ is damped by Grimme's formula. All the methods share these terms.", "rates": "Transition-state theory from the free reactants over each saddle, with Eckart's tunnelling. That is in series with their meeting, as hard spheres 5 Å across, and with the products' parting, by detailed balance with such a meeting (or for a single product, with its falling apart at kT/h). They're forward rates, in the limit of high pressure, with any complex in a steady state. An error of 10 kJ/mol changes one eightfold at 300 °C. The shared entropies' error can be tenfold too, and isn't in the spread."}, "known_errors": ["Against measurements on small molecules, ωB97M-V missed three of our five marks. Its reaction enthalpies are off by 7 kJ/mol on average (8%) in 27 cases with no transition metal, which passed, and by 20 (24%) in 14 with one, which missed. Its 16 rates of abstraction are off threefold on average, which passed. Its 12 other rates are off twentyfold, and their changes between like cases by 106%, which missed. The worst are its only two of transition metals: Ti(NMe2)4 with NH3 is ten million times too slow, for no known reason, and Fe(CO)4 with H2, which changes spin, 20,000 times too fast. Its 20 activation energies are off by 7 kJ/mol (42%), which missed. In that order CCSD(T), which lacks that Ti case, is off by 6%, 16%, elevenfold, eightfold and 21%. Four more cases have no calculated rate. Nearly all the rates are of silanes and germanes, and none is of Mo, W, Ru, Rh or Ir, nor of an exchange between centres, a silylation, an addition to an oxo or a transfer of O.", "In 47 random cases with a rate, most of them small, a separate search from other random starts gave one over ten times higher in 1 (2%), by 300,000 times, and over ten times lower in 2.", "DFT refines only the potential's lowest saddle for a stage, unless that fails. "], "molecules": {"Ru(CO)3": {"spin": "singlet", "other_spins_over_it_kJ_mol": {"triplet": {"ωB97M-V": 24.8, "PW6B95-D3(BJ)": 34.9, "PBE0-D3(BJ)": 30.8, "r²SCAN-D4": 33.9}}, "charges_e": ["Ru +0.20"], "dipole_D": 2.7, "symmetry_number": 1}, "CH4": {"spin": "singlet", "reacting_bonds": ["C–H 1.10 Å, order 1.00"], "dipole_D": 0.0, "symmetry_number": 12}, "RuH(CH3)(CO)3": {"spin": "singlet", "reacting_bonds": ["Ru–C 2.13 Å, order 0.80", "Ru–H 1.54 Å, order 0.90"], "charges_e": ["Ru +0.28"], "dipole_D": 1.12, "symmetry_number": 1}}, "the_parted_bond_in_the_product": "C–H 2.77 Å, order 0.00", "reaction_enthalpy_at_298_K_kJ_mol": {"ωB97M-V": -68.4, "PW6B95-D3(BJ)": -46.4, "PBE0-D3(BJ)": -56.5, "r²SCAN-D4": -60.3, "CCSD(T)": -61.3, "range": "22.0 kJ/mol, 38% of their mean size", "signs": "agree"}, "of_which_zero_point_kJ_mol": 1.3, "reaction_entropy_at_298_K_J_mol_K": -140.7, "ωB97M-V_reaction_free_energy_at_1_bar_kJ_mol": {"100 °C": -15.6, "200 °C": -1.4, "300 °C": 12.6, "400 °C": 26.3}, "paths": [{"whole_spin": "singlet", "tries": 216, "path": "The lowest found. A lower one may exist.", "stages": [{"saddle_between": "an intermediate with both the old and the new bonds and the product, by descents in DFT", "imaginary_mode_cm-1": "1018i", "enthalpy_over_the_free_reactants_at_298_K_kJ_mol": {"ωB97M-V": -7.5, "PW6B95-D3(BJ)": 3.2, "PBE0-D3(BJ)": -7.7, "r²SCAN-D4": -11.1, "CCSD(T)": -11.6, "range": "14.8 kJ/mol, 180% of their mean size", "signs": "differ"}, "of_which_zero_point_kJ_mol": -2.5, "entropy_at_298_K_J_mol_K": -145.6, "parting": ["C–H 1.57 Å, order 0.33"], "forming": ["Ru–C 2.17 Å, order 0.59", "Ru–H 1.59 Å, order 0.67"], "charge_on_the_first_reactants_atoms_e": 0.08, "structure_Å": "Ru 0.00 0.00 0.00; C 0.87 1.56 -0.67; O 1.49 2.47 -0.99; C 1.07 -1.11 -1.19; O 1.73 -1.77 -1.83; C -0.83 1.07 1.39; O -1.28 1.67 2.25; C -0.67 -1.80 1.02; H -0.14 -2.75 0.87; H 0.59 -0.89 1.18; H -1.02 -1.74 2.06; H -1.56 -1.79 0.36"}], "lowest_complexes_found": [{"what": "the reactants' complex", "enthalpy_over_the_free_reactants_at_298_K_kJ_mol": {"ωB97M-V": -56.6, "PW6B95-D3(BJ)": -52.4, "PBE0-D3(BJ)": -55.0, "r²SCAN-D4": -53.3, "range": "4.2 kJ/mol, 8% of their mean size", "signs": "agree"}, "entropy_at_298_K_J_mol_K": -140.9, "parting": ["C–H 1.13 Å, order 0.86"], "forming": ["Ru–C 2.41 Å, order 0.20", "Ru–H 2.05 Å, order 0.15"], "other_bonds_between_the_two": ["Ru–H 2.05 Å, order 0.15"], "charge_on_the_first_reactants_atoms_e": -0.08}]}], "rates": {"°C": [100, 200, 300, 400], "log10_rate_constant_cm3_per_molecule_and_s": {"ωB97M-V": [-13.0, -13.0, -13.0, -12.9], "PW6B95-D3(BJ)": [-14.3, -14.1, -13.9, -13.7], "PBE0-D3(BJ)": [-13.0, -13.0, -13.0, -12.9], "r²SCAN-D4": [-12.5, -12.6, -12.7, -12.7], "CCSD(T)": [-12.4, -12.6, -12.6, -12.6], "range": [1.9, 1.5, 1.3, 1.1]}, "ωB97M-V_log10_chance_per_collision": [-3.7, -3.8, -3.8, -3.8], "ωB97M-V_limited_at_300_°C_by": "a saddle", "ωB97M-V_tunnelling_factor_at_the_highest_saddle": [1.0, 1.0, 1.0, 1.0]}, "doubts": ["A single product has to lose its energy in collisions, so at a reactor's low pressure the rate can be far lower, or the product may fall apart in another way.", "Some of these results are doubtful; see the notes after them."], "notes_on_the_results": {"doubts": ["In DFT the singlet path stops at an intermediate, and the rest of the way wasn't followed, so a higher saddle may have been missed.", "Its highest saddle lies below the free reactants in electronic energy, where transition-state theory overstates the rate. No barrier was sought on the way into the complex before it."]}, "run_times": ["search over shapes, conformers and spins, with the learned potential OrbMol-v2, 3 runs (5 to 12 atoms): 9 to 44 s each on 4 vCPUs (AMD EPYC, Intel Xeon).", "ωB97X-D3(BJ) relaxations and vibrations, and single points in four functionals, in PySCF (7 atoms): 2,495 s on 16 vCPUs (Intel Xeon).", "ωB97X-D3(BJ) relaxations and vibrations, and single points in four functionals, in PySCF (5 atoms): 15 s on 4 vCPUs (AMD EPYC).", "ωB97X-D3(BJ) relaxations and vibrations, and single points in four functionals, in PySCF (12 atoms): 1,023 s on 8 vCPUs (AMD EPYC).", "search for a reaction's path, with the learned potential OrbMol-v2, 2 runs (12 atoms): 295 to 344 s each on 16 vCPUs (AMD EPYC, Intel Xeon).", "ωB97X-D3(BJ) saddle search and vibrations, and single points in four functionals, in PySCF (12 atoms): 1,154 s on 8 vCPUs (Intel Xeon).", "ωB97X-D3(BJ) relaxation of a complex, its vibrations, and single points in four functionals, in PySCF (12 atoms): 481 s on 8 vCPUs (AMD EPYC).", "CCSD(T) in a triple-zeta basis, and MP2 in that and a quadruple-zeta one, in PySCF, 2 runs (12 atoms): 2,402 to 3,030 s each on 16 vCPUs (AMD EPYC).", "CCSD(T) in a triple-zeta basis, and MP2 in that and a quadruple-zeta one, in PySCF (7 atoms): 1,041 s on 8 vCPUs (AMD EPYC).", "CCSD(T) in a triple-zeta basis, and MP2 in that and a quadruple-zeta one, in PySCF (5 atoms): 7 s on 4 vCPUs (AMD EPYC)."]}